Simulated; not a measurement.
{"formula": "LiPTeO5", "space_group": "P-1", "property": "effective masses", "method": {"name": "r²SCAN without spin–orbit coupling or phonons, as the bare bands' conductivity masses, averaged over each edge's carriers at 300 K", "program": "The DFT code and BoltzTraP2 26.3.1", "known_error": "In our tests against HSE06 with spin–orbit coupling, r²SCAN's mean masses were 8% off for the electrons of 12 semiconductors and 13% off for the holes of nine, which were mostly too light."}, "notes": ["A carrier's mass is the harmonic mean over directions.", "The distance to the next band is the least at one k-point, among the states within 0.1 eV of the edge.", "Spin–orbit coupling on its heavy atoms can change the masses markedly.", "Coordinates of k are in the reciprocal axes of the conventional cell.", "The remaining notes are on the crystal's structure and ground state.", "The gap in r²SCAN is typically 20 to 30% too narrow, by our tests."], "caution": "The crystal's structure or ground state is in some doubt; see the notes after the results.", "structure": {"cell": {"a": 5.225, "b": 6.551, "c": 7.081, "alpha": 101.68, "beta": 108.05, "gamma": 111.32}, "sites": [["Li", "2i", 0.1404, 0.3969, 0.1142], ["P", "2i", 0.2035, 0.3683, 0.6993], ["Te", "2i", 0.4243, 0.9432, 0.7565], ["O", "2i", 0.0094, 0.6322, 0.198], ["O", "2i", 0.0376, 0.2393, 0.4551], ["O", "2i", 0.2266, 0.8944, 0.9436], ["O", "2i", 0.4048, 0.2578, 0.7955], ["O", "2i", 0.4458, 0.6184, 0.7436]], "relaxed_in": "r²SCAN", "starting_structure": "a guess, made by putting other elements into another crystal's structure, and relaxing or resizing it with learned potentials"}, "values": {"electron_mass_mₑ": 1.9, "electron_masses_by_direction_mₑ": {"at 12° from [110]": 1.3, "at 11° from the normal to the ab plane": 1.7, "at 8° from [1−10]": 4.6}, "electron_density_of_states_mass_mₑ": 3.5, "effective_density_of_conduction_states_at_300_K_per_cm3": 1.6e+20, "conduction_bottom_at": "near k = (0.41, −0.28, 0.1)", "distance_to_the_next_conduction_band_eV": 0.36, "hole_mass_mₑ": 1.8, "hole_masses_by_direction_mₑ": {"at 11° from b": 1.1, "at 12° from c": 1.7, "at 13° from the normal to the bc plane": 8.2}, "hole_density_of_states_mass_mₑ": 2.2, "effective_density_of_valence_states_at_300_K_per_cm3": 8.2e+19, "valence_top_at": "zone-boundary point k = (0.5, −0.5, 0)", "distance_to_the_next_valence_band_eV": 0.35}, "ground_state": {"method": "r²SCAN", "program": "dft", "energy_above_hull_meV_per_atom": 0, "magnetic_order": "none"}, "notes_on_the_results": {"notes": ["The remaining notes are on the crystal's structure and ground state.", "Learned potentials relaxed some other structures of this formula and put them higher, and DFT didn't calculate them, so one may still be lower."]}, "run_times": {"this_property": ["r²SCAN single point with band energies, 5 runs (16 atoms, 60 k-points): from 7 s (bands at 146 k-points) to 28 s (bands at 320 k-points) on 16 vCPUs, summing to 79 s.", "r²SCAN single point with band energies (16 atoms, 60 k-points, bands at 1 k-point): 15 s on 4 vCPUs (Intel Xeon).", "BoltzTraP2, band interpolation and Boltzmann transport (16 atoms, 4 bands, 666 irreducible k-points): 14 s on 4 vCPUs (AMD EPYC).", "Together these used 23 vCPU-minutes."]}}